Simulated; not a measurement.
{"material": "Fm-3m Rh(100) on P-3m1 HfSe₂(0001)", "family": "metals on semiconductors and insulators", "design": {"substrate": "HfSe2", "film": "Rh", "fit": 1}, "method": "One abrupt interface between two stoichiometric slabs in vacuum, at 0 K, with the film strained to the substrate. Indices are on the axes of each space group's standard setting. Each crystal was relaxed beforehand in r²SCAN+rVV10 in VASP. The learned potential PET-MAD ranked its faces and endings, and with D3 chose the arrangement, and but for magnetic metals and some other magnets set the film's thinning and inner displacements and each slab's far face, which DFT holds as they are. r²SCAN+rVV10 in our DFT code (PAW, 480 eV, dipole correction) relaxed up to 6 Å on each side of the interface, and the same atoms of each slab alone, for up to three pairs of endings. The values are those of the pair with the highest work of separation less the cost of its two cuts, which is the potential's less what the bare slabs gain in DFT. Band edges are those of the unstrained bulk crystals in HSE06, plus any spin–orbit shift from r²SCAN in VASP, lined up by the atoms' potentials in each slab's middle, and followed to the interface along any field there.", "check_against_measurements": {"summary": "The barriers were compared with published measurements on 249 pairs, whatever face was measured and with a pair's two barriers related by its measured gap, and were 0.45 eV off for electrons and 0.53 for holes (root mean square), with the largest misses on wide gaps. Their differences between two substrates under one metal beat predicting none, though for electrons only narrowly without the gaps of over 5 eV, but those between two metals on one substrate didn't: they were 0.44 eV off against 0.38, though 70% of those measured at 0.2 eV or more had the right sign. The works were compared with those of 62 pairs, mostly from liquid drops on ceramics or glass and then raised by 28% (the median by which the solid metals' calculated surface energies exceed their liquids' measured surface tensions), and were 0.76 J/m² too high on average, most of all on nitrides, SiC and diamond, and their differences were worse than predicting none (1.04 against 0.54 J/m²). The dipole is unchecked. Where two metals' barriers were calculated to differ by 0.65 eV or more, the measured difference was typically a third of that, so a ranking of metals is the calculation's, and may not hold in real contacts. The 25 electron barriers that were calculated at 0.6 eV or less, with 1.5 eV or more for holes, were 0.5 eV too low on average. About a fifth of the library was added after this comparison: most of its magnets, ordered alloys and semimetals, every crystal of over 24 atoms, and those with Pr, Nd or a noble gas. Eleven electron barriers with those metals, seven of them Cr's, were then 0.77 eV off, or 0.43 without Cr on BN, which was 2.2 eV too low. Three more were stopped unfinished.", "properties": {"electron barrier": {"bar": "missed, with an error in a change of substrate of 0.63 eV, against a bar of 0.40 and 1.31 for predicting no change", "least_change_taken_as_resolved": "0.65 eV"}, "hole barrier": {"bar": "missed, with an error in a change of substrate of 0.80 eV, against a bar of 0.40 and 1.71 for predicting no change", "least_change_taken_as_resolved": "0.8 eV"}}, "failed": {"a barrier's change between two metals on one substrate": "an error of 0.44 eV, against a bar of 0.40 and 0.38 for predicting no change", "work of separation": "an error in a change of 1.04 J/m², against a bar of 0.45 and 0.54 for predicting no change"}}, "known_limit": "Against measurements of liquid metals on crystals with a gap, this method's works of separation did worse than predicting no change. They are those of ideal, clean faces, and can be many times the measured ones, above all on diamond, SiC and nitrides.", "warnings": ["Nothing tests how far the two crystals would react in time, or whether this interface could be grown. Other faces, endings or oxygen contents can give very different values."], "caution": "Some of these results are doubtful; see the notes after them.", "substrate": {"formula": "HfSe2", "space_group": "P-3m1", "lattice_lengths_A": [3.755, 3.755, 6.19], "face": "(0001)", "cells_in_the_ending": 1, "outer_planes_before_relaxing": "Se, Hf at 1.6 Å", "on_the_relaxed_bare_face": "each element's outermost atom lies at a depth of 0.0 Å for Se and 1.6 Å for Hf", "hse06_gap_eV": 1.0, "r2scan_rvv10_gap_without_spin_orbit_coupling_eV": 0.78, "spin_orbit_coupling_included": true, "bare_ionisation_energy_eV": 5.87, "bare_electron_affinity_eV": 4.87}, "film": {"formula": "Rh", "space_group": "Fm-3m", "lattice_lengths_A": [3.795, 3.795, 3.795], "face": "(100)", "cells_in_the_ending": 1, "outer_planes_before_relaxing": "Rh, Rh at 1.9 Å", "note": "The lattice lengths are the unstrained crystal's, and the bare levels the strained film's.", "bare_work_function_eV": 5.17}, "fit": "5 cells of Rh(100) on 3 of HfSe₂(0001), with [001] along [11-20], in 36.6 Å² and 71 atoms; the film is strained by +2.8% and −1.1% in the plane and −0.6% along its normal", "values": {"electron_barrier_eV": 0.2, "hole_barrier_eV": 0.8, "work_of_separation_J_per_m2": 1.45, "shortest_distance_across_A": 2.42, "interface_dipole_eV": 0.1}, "standard_errors": {"electron_barrier_eV": 0.2, "hole_barrier_eV": 0.2, "interface_dipole_eV": 0.2}, "definitions": {"electron_barrier_eV": "The substrate's conduction edge less the Fermi level.", "hole_barrier_eV": "The Fermi level less the substrate's valence edge.", "work_of_separation_J_per_m2": "The energy to part the interface into two relaxed slabs, with the film still strained.", "shortest_distance_across_A": "The shortest distance between an atom of the substrate and one of the film.", "interface_dipole_eV": "How far joining raises the film's levels against the substrate's, from where a common vacuum level puts them.", "standard_errors": "Rough allowances for tied endings, a field in a slab, charge in r²SCAN's bands or a semimetal's gap on the k-mesh. They aren't statistical, and leave out the method's own error."}, "search": ["the learned potential PET-MAD, with D3's dispersion, relaxed 32 placings, and has a work of separation of 1.59 J/m² for this one", "HfSe₂ ends, before relaxing and in one cell of its face, in Se, Hf at 1.6 Å"], "other_endings": [], "bonding": "shortest distance across 2.42 Å (Rh–Se, the film's atom first); contacts within 1.17 times their covalent radii and 0.7 Å of both atoms' shortest: Rh–Se 13.7 per nm² at 2.42–2.58 Å", "structure": {"cell_A": [[3.755, 0.0, 0.0], [-1.877, 9.755, 0.0], [0.0, 0.0, 48.0]], "symbols": "Se Hf Se Se Hf Se Se Hf Se Se Hf Se Se Hf Se Se Hf Se Se Hf Se Se Hf Se Se Hf Se Se Hf Se Se Hf Se Se Hf Se Rh Rh Rh Rh Rh Rh Rh Rh Rh Rh Rh Rh Rh Rh Rh Rh Rh Rh Rh Rh Rh Rh Rh Rh Rh Rh Rh Rh Rh Rh Rh Rh Rh Rh Rh", "substrate_atoms": 36, "positions_from_the_learned_potential_A": [[1.87, 1.08, 6.51], [1.87, 9.75, 8.07], [-0.0, 2.17, 9.62], [1.88, 1.08, 12.72], [0.0, 0.0, 14.28], [-0.0, 2.17, 15.83], [1.88, 1.08, 18.91], [0.0, 0.0, 20.47], [-0.0, 2.17, 22.02], [1.92, 1.18, 25.07], [0.04, 0.02, 26.53], [0.07, 2.09, 28.25], [-0.0, 4.33, 6.51], [1.87, 3.25, 8.07], [1.88, 5.42, 9.62], [-0.0, 4.34, 12.72], [1.88, 3.25, 14.28], [1.88, 5.42, 15.83], [-0.0, 4.34, 18.91], [1.88, 3.25, 20.47], [1.88, 5.42, 22.02], [0.05, 4.29, 25.15], [1.93, 3.28, 26.75], [1.84, 5.52, 28.22], [1.87, 7.59, 6.51], [-0.0, 6.5, 8.07], [-0.0, 8.67, 9.62], [1.88, 7.59, 12.72], [-0.0, 6.5, 14.28], [-0.0, 8.67, 15.83], [1.88, 7.59, 18.91], [-0.0, 6.5, 20.47], [-0.0, 8.67, 22.02], [1.88, 7.59, 25.02], [-0.0, 6.51, 26.55], [0.05, 8.7, 28.09], [0.8, 8.66, 41.49], [-1.08, 8.66, 39.7], [0.8, 8.67, 37.82], [-1.07, 8.66, 35.94], [0.81, 8.66, 34.05], [-1.09, 8.66, 32.18], [0.8, 8.66, 30.39], [2.68, 2.81, 41.49], [0.8, 2.81, 39.7], [2.68, 2.81, 37.82], [0.8, 2.81, 35.94], [2.67, 2.81, 34.05], [0.81, 2.81, 32.17], [2.66, 2.84, 30.32], [0.8, 0.86, 41.49], [2.68, 0.86, 39.7], [0.8, 0.86, 37.82], [2.68, 0.86, 35.94], [0.8, 0.86, 34.05], [2.67, 0.86, 32.19], [0.8, 0.84, 30.35], [-1.07, 6.71, 41.49], [0.8, 6.71, 39.7], [-1.07, 6.71, 37.82], [0.8, 6.71, 35.94], [-1.07, 6.71, 34.06], [0.8, 6.71, 32.19], [-1.06, 6.72, 30.34], [0.8, 4.76, 41.49], [2.68, 4.76, 39.7], [0.8, 4.76, 37.82], [2.68, 4.76, 35.94], [0.79, 4.76, 34.05], [2.69, 4.76, 32.18], [0.8, 4.76, 30.37]], "relaxed_positions_A": [[1.87, 1.08, 6.51], [1.87, 9.75, 8.07], [-0.0, 2.17, 9.62], [1.88, 1.08, 12.72], [0.0, 0.0, 14.28], [0.0, 2.17, 15.83], [1.88, 1.08, 18.91], [0.0, 0.0, 20.47], [0.0, 2.17, 22.02], [1.93, 1.18, 25.06], [0.06, 0.05, 26.52], [0.1, 2.09, 28.26], [-0.0, 4.33, 6.51], [1.87, 3.25, 8.07], [1.88, 5.42, 9.62], [0.0, 4.34, 12.72], [1.88, 3.25, 14.28], [1.88, 5.42, 15.83], [0.0, 4.34, 18.91], [1.88, 3.25, 20.47], [1.88, 5.42, 22.02], [0.08, 4.29, 25.15], [1.95, 3.28, 26.76], [1.88, 5.55, 28.22], [1.87, 7.59, 6.51], [-0.0, 6.5, 8.07], [-0.0, 8.67, 9.62], [1.88, 7.59, 12.72], [0.0, 6.5, 14.28], [0.0, 8.67, 15.83], [1.88, 7.59, 18.91], [0.0, 6.5, 20.47], [0.0, 8.67, 22.02], [1.92, 7.6, 25.0], [0.03, 6.53, 26.53], [0.08, 8.69, 28.07], [0.78, 8.65, 41.52], [-1.1, 8.65, 39.73], [0.78, 8.65, 37.85], [-1.1, 8.65, 35.97], [0.77, 8.65, 34.08], [-1.13, 8.65, 32.22], [0.76, 8.65, 30.4], [2.65, 2.8, 41.52], [0.78, 2.8, 39.73], [2.65, 2.8, 37.85], [0.78, 2.8, 35.97], [2.66, 2.8, 34.08], [0.79, 2.79, 32.21], [2.64, 2.84, 30.33], [0.78, 0.85, 41.52], [2.65, 0.85, 39.73], [0.78, 0.85, 37.85], [2.65, 0.85, 35.97], [0.77, 0.85, 34.09], [2.64, 0.86, 32.22], [0.77, 0.82, 30.39], [-1.1, 6.7, 41.52], [0.78, 6.7, 39.73], [-1.1, 6.7, 37.85], [0.78, 6.7, 35.97], [-1.1, 6.7, 34.09], [0.78, 6.69, 32.23], [-1.09, 6.71, 30.39], [0.78, 4.75, 41.52], [2.65, 4.75, 39.73], [0.78, 4.75, 37.85], [2.65, 4.75, 35.97], [0.78, 4.74, 34.08], [2.68, 4.75, 32.22], [0.78, 4.74, 30.39]], "largest_force_eV_per_A": 0.016}, "notes_on_the_results": {"warnings": ["The Fermi level has reached r²SCAN's own conduction band, whose carriers hold it back, so the barriers are less sure. The edges are read just behind the relaxed atoms."]}, "run_times": ["structure search with the learned potential PET-MAD and D3 (71 atoms): 135 s on 16 vCPUs (AMD EPYC).", "r²SCAN+rVV10 potentials and edges of a bulk crystal in our DFT code (3 atoms): 3 s on 16 vCPUs (AMD EPYC).", "HSE06 band edges of a bulk crystal in our DFT code (3 atoms): 6 s on 16 vCPUs (AMD EPYC).", "r²SCAN+rVV10 relaxation of a slab in our DFT code, 3 runs (35 to 71 atoms): 25 to 247 s each on 16 vCPUs (AMD EPYC).", "r²SCAN+rVV10 single point of a slab in our DFT code, 3 runs (35 to 71 atoms): 48 to 312 s each on 16 vCPUs (AMD EPYC)."]}